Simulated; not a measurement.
{"material": "I-4 BAsO₄(100) on P6₃mc BeO(10-10)", "family": "junctions of semiconductors and insulators", "design": {"substrate": "BeO", "film": "BAsO4", "fit": 1}, "method": "One abrupt interface between two stoichiometric slabs in vacuum, at 0 K, with the film strained to the substrate. The bulk runs that line the slabs up are on that build too, but HSE06's edges are from an earlier one, and keep the places that they have there against the middle of r²SCAN+rVV10's gap. Indices are on the axes of each space group's standard setting. Each crystal was relaxed beforehand in r²SCAN+rVV10 in VASP. The learned potential PET-MAD ranked its faces and endings, and with D3 chose the arrangement, and but for magnetic metals and some other magnets set the film's thinning and inner displacements and each slab's far face, which DFT at first holds as they are. On earlier builds of our DFT code (PAW, 480 eV, dipole correction), r²SCAN+rVV10 first relaxed up to 6 Å on each side of the interface, and the same atoms of each slab alone, for up to three pairs of endings. The reported pair is the one that then had the highest work of separation less the cost of its two cuts, which is the potential's less what the bare slabs gain in DFT. Our DFT code's own optimiser moved every atom of the film, in the joined cell and alone, and the substrate's outer layers in the joined cell. The bare substrate stayed as it was. Band edges are those of the unstrained bulk crystals in HSE06, plus any spin–orbit shift, lined up by the atoms' potentials in each slab's middle, and followed to the interface along any field there. The spin–orbit shifts of BAsO₄ are from r²SCAN in VASP.", "check_against_measurements": {"summary": "The valence offsets were compared with published measurements on 103 pairs, whatever face was measured, and the conduction offsets on 40, many of them derived from measured gaps. They were 0.91 and 0.93 eV off (root mean square). Half of the valence offsets were within 0.38 eV, but 19 missed by over 1 eV, and the worst by 3.9 eV. Sorted afterwards, those with a face that is said to be made neutral by a partly filled plane, or with a warning of a field, did no better than predicting no change, and those with a gap of over 6 eV were about 1.2 eV off. The work and the dipole are unchecked. About a fifth of the library was added after this comparison: most of its magnets, ordered alloys and semimetals, every crystal of over 24 atoms, and those with Pr, Nd or a noble gas.", "properties": {"valence offset": {"bar": "missed, with a mean error in a change of 0.92 eV, against a bar of 0.35 and 1.76 for predicting no change", "least_change_taken_as_resolved": "0.95 eV"}, "conduction offset": {"bar": "missed, with a mean error in a change of 0.70 eV, against a bar of 0.35 and 1.42 for predicting no change", "least_change_taken_as_resolved": "0.95 eV"}}}, "known_limit": "Our DFT code often warns that a k-mesh, which is shifted off Γ, lacks the crystal's symmetry. For 107 bulk crystals with that warning, the HSE06 gaps were within 0.1 eV of VASP's. Its effect on the slabs is untested.", "warnings": ["Nothing tests how far the two crystals would react in time, or whether this interface could be grown. Other faces, endings or oxygen contents can give very different values."], "caution": "Some of these results are doubtful; see the notes after them.", "substrate": {"formula": "BeO", "space_group": "P6_3mc", "lattice_lengths_A": [2.689, 2.689, 4.366], "face": "(10-10)", "cells_in_the_ending": 1, "outer_planes_before_relaxing": "BeO, BeO at 0.8 Å, BeO at 2.3 Å", "on_the_relaxed_bare_face": "each element's outermost atom lies at a depth of 0.0 Å for O and 0.2 Å for Be", "hse06_gap_eV": 9.59, "r2scan_rvv10_gap_without_spin_orbit_coupling_eV": 8.52, "spin_orbit_coupling_included": false, "bare_ionisation_energy_eV": 8.44, "bare_electron_affinity_eV": -1.16}, "film": {"formula": "BAsO4", "space_group": "I-4", "lattice_lengths_A": [4.447, 4.447, 6.805], "face": "(100)", "cells_in_the_ending": 1, "outer_planes_before_relaxing": "O, O at 0.5 Å, BAs at 1.2 Å, O₂ at 2.1 Å (the cut goes through a plane of O₃, and leaves it partly filled, with O)", "on_the_relaxed_bare_face": "each element's outermost atom lies at a depth of 0.0 Å for O, 1.1 Å for As and 1.6 Å for B", "note": "The lattice lengths are the unstrained crystal's, and the bare levels the strained film's.", "hse06_gap_eV": 6.74, "r2scan_rvv10_gap_without_spin_orbit_coupling_eV": 5.35, "spin_orbit_coupling_included": true, "bare_ionisation_energy_eV": 11.17, "bare_electron_affinity_eV": 4.43}, "fit": "2 cells of BAsO₄(100) on 5 of BeO(10-10), with [010] along [0001], in 58.7 Å² and 248 atoms; the film is strained by −1.2% and −1.8% in the plane, and started at +0.9% along its normal", "values": {"valence_offset_eV": -3.75, "conduction_offset_eV": -6.6, "work_of_separation_J_per_m2": 0.36, "shortest_distance_across_A": 1.88, "interface_dipole_eV": -1.01, "alignment": "staggered (type II), with the lower conduction edge in BAsO₄ and the higher valence edge in BeO"}, "standard_errors": {}, "definitions": {"valence_offset_eV": "The film's valence edge less the substrate's.", "conduction_offset_eV": "The film's conduction edge less the substrate's.", "work_of_separation_J_per_m2": "The energy to part the interface into two relaxed slabs, with the film still strained.", "shortest_distance_across_A": "The shortest distance between an atom of the substrate and one of the film.", "interface_dipole_eV": "How far joining raises the film's levels against the substrate's, from where a common vacuum level puts them."}, "search": ["the learned potential PET-MAD, with D3's dispersion, relaxed 32 placings, and has a work of separation of 0.56 J/m² for this one", "BeO ends, before relaxing and in one cell of its face, in BeO, BeO at 0.8 Å, BeO at 2.3 Å", "BAsO₄ ends, before relaxing and in one cell of its face, in O, O at 0.5 Å, BAs at 1.2 Å, O₂ at 2.1 Å (the cut goes through a plane of O₃, and leaves it partly filled, with O)"], "other_endings": [], "bonding": "shortest distance across 1.88 Å (O–Be, the film's atom first); contacts within 1.17 times their covalent radii and 0.7 Å of both atoms' shortest: O–Be 1.7 per nm² at 1.88 Å", "structure": {"cell_A": [[0.0, 4.366, 0.0], [-13.443, 0.0, 0.0], [0.0, 0.0, 50.4]], "symbols": "Be O Be O Be O Be O Be O Be O Be O Be O Be O Be O Be O Be O Be O Be O Be O Be O Be O Be O Be O Be O Be O Be O Be O Be O Be O Be O Be O Be O Be O Be O Be O Be O Be O Be O Be O Be O Be O Be O Be O Be O Be O Be O Be O Be O Be O Be O Be O Be O Be O Be O Be O Be O Be O Be O Be O Be O Be O Be O Be O Be O Be O Be O Be O Be O Be O Be O Be O Be O Be O Be O O O B As O O O O B As O O O O B As O O O O B As O O O O B As O O O O B As O O O O B As O O O O B As O O O O B As O O O O B As O O O O B As O O O O B As O O O O B As O O O O B As O O O O B As O O O O B As O O O O B As O O O O B As O O", "substrate_atoms": 140, "positions_from_the_learned_potential_A": [[-8.07, 4.23, 6.97], [-8.07, 2.74, 6.75], [-9.41, 2.2, 7.38], [-9.41, 0.54, 7.45], [-9.41, 4.35, 9.07], [-9.41, 2.72, 9.04], [-8.07, 2.19, 9.79], [-8.07, 0.54, 9.8], [-8.07, 4.37, 11.36], [-8.07, 2.72, 11.36], [-9.41, 2.18, 12.13], [-9.41, 0.53, 12.13], [-9.41, 4.37, 13.68], [-9.41, 2.72, 13.68], [-8.07, 2.18, 14.46], [-8.07, 0.53, 14.46], [-8.07, 4.37, 16.01], [-8.07, 2.72, 16.01], [-9.41, 2.18, 16.79], [-9.41, 0.53, 16.79], [-9.4, 0.0, 18.35], [-9.41, 2.72, 18.32], [-10.74, 2.17, 19.05], [-10.75, 0.54, 19.08], [-8.07, 4.36, 20.74], [-8.09, 2.71, 20.64], [-9.4, 2.04, 21.15], [-9.42, 0.56, 21.4], [-5.38, 4.23, 6.97], [-5.38, 2.74, 6.75], [-6.72, 2.2, 7.38], [-6.72, 0.54, 7.45], [-6.72, 4.35, 9.07], [-6.72, 2.72, 9.04], [-5.38, 2.19, 9.79], [-5.38, 0.54, 9.8], [-5.38, 4.37, 11.36], [-5.38, 2.72, 11.36], [-6.72, 2.18, 12.13], [-6.72, 0.53, 12.13], [-6.72, 4.37, 13.68], [-6.72, 2.72, 13.68], [-5.38, 2.18, 14.46], [-5.38, 0.53, 14.46], [-5.38, 4.37, 16.01], [-5.38, 2.72, 16.01], [-6.72, 2.18, 16.79], [-6.72, 0.53, 16.79], [-6.72, 0.0, 18.36], [-6.72, 2.72, 18.34], [-8.05, 2.17, 19.09], [-8.07, 0.53, 19.08], [-5.39, 0.0, 20.77], [-5.39, 2.71, 20.74], [-6.78, 2.07, 21.42], [-6.74, 0.54, 21.34], [-2.69, 4.23, 6.97], [-2.69, 2.74, 6.75], [-4.03, 2.2, 7.38], [-4.04, 0.54, 7.45], [-4.03, 4.35, 9.07], [-4.03, 2.72, 9.04], [-2.69, 2.19, 9.79], [-2.69, 0.54, 9.8], [-2.69, 4.37, 11.36], [-2.69, 2.72, 11.36], [-4.03, 2.18, 12.13], [-4.03, 0.53, 12.13], [-4.03, 4.37, 13.68], [-4.03, 2.72, 13.68], [-2.69, 2.18, 14.46], [-2.69, 0.53, 14.46], [-2.69, 4.37, 16.01], [-2.69, 2.72, 16.01], [-4.03, 2.18, 16.79], [-4.03, 0.53, 16.79], [-4.03, 0.0, 18.37], [-4.03, 2.71, 18.36], [-5.39, 2.16, 19.12], [-5.37, 0.53, 19.11], [-2.68, 0.0, 20.79], [-2.67, 2.71, 20.73], [-4.03, 2.04, 21.17], [-4.03, 0.56, 21.42], [-0.0, 4.23, 6.97], [-0.0, 2.74, 6.75], [-1.35, 2.2, 7.38], [-1.35, 0.54, 7.45], [-1.34, 4.35, 9.07], [-1.35, 2.72, 9.04], [-0.0, 2.19, 9.79], [-0.0, 0.54, 9.8], [-0.0, 4.37, 11.36], [-0.0, 2.72, 11.36], [-1.34, 2.18, 12.13], [-1.34, 0.53, 12.13], [-1.34, 4.37, 13.68], [-1.34, 2.72, 13.68], [-0.0, 2.18, 14.46], [-0.0, 0.53, 14.46], [-0.0, 4.37, 16.01], [-0.0, 2.72, 16.01], [-1.34, 2.18, 16.79], [-1.34, 0.53, 16.79], [-1.35, 0.01, 18.36], [-1.35, 2.72, 18.33], [-2.67, 2.17, 19.12], [-2.69, 0.54, 19.11], [-0.01, 0.02, 20.72], [-13.44, 2.73, 20.66], [-1.3, 2.09, 21.45], [-1.33, 0.55, 21.37], [-10.76, 4.23, 6.97], [-10.76, 2.74, 6.75], [-12.1, 2.2, 7.38], [-12.1, 0.54, 7.45], [-12.1, 4.35, 9.07], [-12.1, 2.72, 9.04], [-10.76, 2.19, 9.79], [-10.75, 0.54, 9.8], [-10.75, 4.37, 11.36], [-10.75, 2.72, 11.36], [-12.1, 2.18, 12.13], [-12.1, 0.53, 12.13], [-12.1, 4.37, 13.68], [-12.1, 2.72, 13.68], [-10.75, 2.18, 14.46], [-10.75, 0.53, 14.46], [-10.75, 4.37, 16.01], [-10.75, 2.72, 16.01], [-12.1, 2.18, 16.79], [-12.1, 0.53, 16.79], [-12.1, 0.01, 18.35], [-12.1, 2.72, 18.33], [-0.02, 2.17, 19.09], [-0.0, 0.54, 19.08], [-10.74, 0.02, 20.73], [-10.75, 2.73, 20.67], [-12.1, 2.06, 21.08], [-12.09, 0.58, 21.31], [-0.97, 3.88, 43.65], [-12.45, 1.88, 43.05], [-5.13, 1.11, 42.09], [-0.02, 3.2, 42.56], [-12.19, 4.19, 41.83], [-4.1, 1.68, 41.35], [-0.65, 2.45, 41.14], [-2.3, 4.1, 40.89], [-1.47, 3.13, 40.16], [-3.19, 0.93, 40.12], [-2.27, 2.15, 39.41], [-0.72, 3.88, 39.14], [-4.09, 0.21, 38.9], [-12.38, 1.93, 38.63], [-4.87, 0.96, 37.9], [-13.29, 3.14, 37.89], [-12.38, 4.35, 37.14], [-4.05, 1.69, 36.92], [-0.74, 2.4, 36.66], [-2.31, 4.12, 36.39], [-1.51, 3.14, 35.65], [-3.21, 0.96, 35.65], [-2.3, 2.17, 34.9], [-0.69, 3.87, 34.68], [-4.1, 0.21, 34.42], [-12.39, 1.93, 34.15], [-4.87, 0.96, 33.41], [-13.29, 3.14, 33.4], [-12.38, 4.35, 32.65], [-4.05, 1.69, 32.43], [-0.74, 2.4, 32.18], [-2.31, 4.12, 31.91], [-1.51, 3.14, 31.17], [-3.21, 0.96, 31.16], [-2.3, 2.17, 30.41], [-0.69, 3.87, 30.19], [-4.1, 0.21, 29.93], [-12.39, 1.93, 29.67], [-4.88, 0.95, 28.96], [-13.28, 3.15, 28.94], [-12.38, 4.35, 28.17], [-4.07, 1.72, 27.98], [-0.68, 2.4, 27.67], [-2.24, 4.12, 27.5], [-1.47, 3.15, 26.71], [-3.14, 0.99, 26.81], [-2.3, 2.18, 25.98], [-0.74, 3.86, 25.69], [-4.02, 0.25, 25.54], [-12.33, 2.06, 25.01], [-5.01, 0.88, 24.84], [-0.11, 3.1, 24.29], [-12.52, 0.0, 23.8], [-1.08, 2.44, 23.19], [-7.69, 3.88, 43.65], [-5.73, 1.88, 43.05], [-11.85, 1.11, 42.09], [-6.74, 3.2, 42.56], [-5.47, 4.19, 41.83], [-10.82, 1.68, 41.35], [-7.37, 2.45, 41.14], [-9.02, 4.1, 40.89], [-8.19, 3.13, 40.16], [-9.91, 0.93, 40.12], [-8.99, 2.15, 39.41], [-7.44, 3.88, 39.14], [-10.81, 0.21, 38.9], [-5.66, 1.93, 38.63], [-11.59, 0.96, 37.9], [-6.57, 3.14, 37.89], [-5.66, 4.35, 37.14], [-10.77, 1.69, 36.92], [-7.46, 2.4, 36.66], [-9.03, 4.12, 36.39], [-8.23, 3.14, 35.65], [-9.93, 0.96, 35.65], [-9.02, 2.17, 34.9], [-7.41, 3.87, 34.68], [-10.82, 0.21, 34.42], [-5.67, 1.93, 34.15], [-11.59, 0.96, 33.41], [-6.57, 3.14, 33.4], [-5.66, 4.35, 32.65], [-10.77, 1.69, 32.43], [-7.46, 2.4, 32.18], [-9.03, 4.12, 31.91], [-8.23, 3.14, 31.17], [-9.93, 0.96, 31.16], [-9.02, 2.17, 30.41], [-7.41, 3.87, 30.19], [-10.82, 0.21, 29.93], [-5.67, 1.93, 29.67], [-11.6, 0.95, 28.94], [-6.57, 3.14, 28.93], [-5.66, 4.35, 28.17], [-10.79, 1.7, 27.93], [-7.43, 2.41, 27.65], [-9.02, 4.1, 27.36], [-8.2, 3.12, 26.63], [-9.92, 0.97, 26.7], [-9.02, 2.14, 25.9], [-7.41, 3.82, 25.62], [-10.85, 0.26, 25.43], [-5.35, 2.17, 25.13], [-11.92, 0.79, 24.74], [-6.55, 3.15, 24.32], [-5.64, 0.16, 23.87], [-7.26, 2.42, 23.07]], "relaxed_positions_A": [[-8.07, 4.23, 6.97], [-8.07, 2.74, 6.75], [-9.41, 2.2, 7.38], [-9.41, 0.54, 7.45], [-9.41, 4.35, 9.07], [-9.41, 2.72, 9.04], [-8.07, 2.19, 9.79], [-8.07, 0.54, 9.8], [-8.07, 4.37, 11.36], [-8.07, 2.72, 11.36], [-9.41, 2.18, 12.13], [-9.41, 0.53, 12.13], [-9.41, 4.37, 13.68], [-9.41, 2.72, 13.68], [-8.07, 2.18, 14.46], [-8.07, 0.53, 14.46], [-8.07, 4.37, 16.01], [-8.07, 2.72, 16.01], [-9.41, 2.18, 16.79], [-9.41, 0.53, 16.79], [-9.4, 0.01, 18.34], [-9.41, 2.72, 18.33], [-10.75, 2.17, 19.05], [-10.75, 0.54, 19.09], [-8.07, 4.37, 20.73], [-8.08, 2.71, 20.65], [-9.4, 2.04, 21.15], [-9.41, 0.56, 21.41], [-5.38, 4.23, 6.97], [-5.38, 2.74, 6.75], [-6.72, 2.2, 7.38], [-6.72, 0.54, 7.45], [-6.72, 4.35, 9.07], [-6.72, 2.72, 9.04], [-5.38, 2.19, 9.79], [-5.38, 0.54, 9.8], [-5.38, 4.37, 11.36], [-5.38, 2.72, 11.36], [-6.72, 2.18, 12.13], [-6.72, 0.53, 12.13], [-6.72, 4.37, 13.68], [-6.72, 2.72, 13.68], [-5.38, 2.18, 14.46], [-5.38, 0.53, 14.46], [-5.38, 4.37, 16.01], [-5.38, 2.72, 16.01], [-6.72, 2.18, 16.79], [-6.72, 0.53, 16.79], [-6.72, 0.01, 18.36], [-6.71, 2.72, 18.34], [-8.05, 2.17, 19.08], [-8.07, 0.53, 19.09], [-5.39, 0.01, 20.76], [-5.39, 2.71, 20.75], [-6.78, 2.06, 21.35], [-6.74, 0.53, 21.37], [-2.69, 4.23, 6.97], [-2.69, 2.74, 6.75], [-4.03, 2.2, 7.38], [-4.04, 0.54, 7.45], [-4.03, 4.35, 9.07], [-4.03, 2.72, 9.04], [-2.69, 2.19, 9.79], [-2.69, 0.54, 9.8], [-2.69, 4.37, 11.36], [-2.69, 2.72, 11.36], [-4.03, 2.18, 12.13], [-4.03, 0.53, 12.13], [-4.03, 4.37, 13.68], [-4.03, 2.72, 13.68], [-2.69, 2.18, 14.46], [-2.69, 0.53, 14.46], [-2.69, 4.37, 16.01], [-2.69, 2.72, 16.01], [-4.03, 2.18, 16.79], [-4.03, 0.53, 16.79], [-4.03, 0.01, 18.36], [-4.03, 2.71, 18.37], [-5.39, 2.17, 19.11], [-5.37, 0.53, 19.12], [-2.68, 0.01, 20.79], [-2.68, 2.72, 20.74], [-4.03, 2.04, 21.17], [-4.03, 0.56, 21.44], [-0.0, 4.23, 6.97], [-0.0, 2.74, 6.75], [-1.35, 2.2, 7.38], [-1.35, 0.54, 7.45], [-1.34, 4.35, 9.07], [-1.35, 2.72, 9.04], [-0.0, 2.19, 9.79], [0.0, 0.54, 9.8], [0.0, 4.37, 11.36], [0.0, 2.72, 11.36], [-1.34, 2.18, 12.13], [-1.34, 0.53, 12.13], [-1.34, 4.37, 13.68], [-1.34, 2.72, 13.68], [0.0, 2.18, 14.46], [0.0, 0.53, 14.46], [0.0, 4.37, 16.01], [0.0, 2.72, 16.01], [-1.34, 2.18, 16.79], [-1.34, 0.53, 16.79], [-1.35, 0.01, 18.36], [-1.35, 2.72, 18.35], [-2.68, 2.17, 19.11], [-2.69, 0.54, 19.12], [-0.01, 0.02, 20.73], [-13.44, 2.73, 20.7], [-1.32, 2.08, 21.39], [-1.33, 0.55, 21.42], [-10.76, 4.23, 6.97], [-10.76, 2.74, 6.75], [-12.1, 2.2, 7.38], [-12.1, 0.54, 7.45], [-12.1, 4.35, 9.07], [-12.1, 2.72, 9.04], [-10.76, 2.19, 9.79], [-10.75, 0.54, 9.8], [-10.75, 4.37, 11.36], [-10.75, 2.72, 11.36], [-12.1, 2.18, 12.13], [-12.1, 0.53, 12.13], [-12.1, 4.37, 13.68], [-12.1, 2.72, 13.68], [-10.75, 2.18, 14.46], [-10.75, 0.53, 14.46], [-10.75, 4.37, 16.01], [-10.75, 2.72, 16.01], [-12.1, 2.18, 16.79], [-12.1, 0.53, 16.79], [-12.1, 0.01, 18.35], [-12.1, 2.72, 18.35], [-0.02, 2.17, 19.09], [-0.0, 0.54, 19.1], [-10.74, 0.02, 20.74], [-10.75, 2.72, 20.68], [-12.09, 2.05, 21.09], [-12.09, 0.58, 21.35], [-0.94, 3.96, 43.6], [-12.5, 1.92, 42.97], [-5.17, 1.17, 42.01], [-0.03, 3.27, 42.49], [-12.2, 4.25, 41.73], [-4.14, 1.77, 41.28], [-0.7, 2.53, 41.08], [-2.34, 4.19, 40.84], [-1.51, 3.22, 40.12], [-3.22, 1.02, 40.06], [-2.31, 2.24, 39.35], [-0.75, 3.97, 39.09], [-4.12, 0.3, 38.83], [-12.42, 2.02, 38.59], [-4.91, 1.05, 37.84], [-13.33, 3.23, 37.85], [-12.43, 4.43, 37.09], [-4.12, 1.79, 36.85], [-0.76, 2.48, 36.62], [-2.34, 4.2, 36.36], [-1.54, 3.22, 35.62], [-3.24, 1.04, 35.62], [-2.34, 2.25, 34.87], [-0.75, 3.96, 34.63], [-4.13, 0.3, 34.39], [-12.42, 2.01, 34.13], [-4.91, 1.05, 33.4], [-13.33, 3.22, 33.39], [-12.42, 4.42, 32.64], [-4.11, 1.8, 32.42], [-0.76, 2.47, 32.16], [-2.34, 4.2, 31.91], [-1.54, 3.22, 31.16], [-3.25, 1.05, 31.17], [-2.34, 2.25, 30.41], [-0.74, 3.96, 30.19], [-4.17, 0.3, 29.98], [-12.36, 2.04, 29.69], [-4.95, 1.04, 28.98], [-13.29, 3.24, 28.95], [-12.41, 4.46, 28.19], [-4.13, 1.8, 28.03], [-0.72, 2.48, 27.73], [-2.3, 4.21, 27.57], [-1.53, 3.24, 26.75], [-3.2, 1.07, 26.84], [-2.35, 2.27, 26.05], [-0.79, 3.96, 25.76], [-4.08, 0.31, 25.6], [-12.32, 2.26, 25.02], [-5.03, 0.96, 24.83], [-0.18, 3.24, 24.31], [-12.69, 0.22, 23.84], [-1.16, 2.5, 23.28], [-7.67, 3.96, 43.6], [-5.78, 1.93, 42.97], [-11.89, 1.17, 42.01], [-6.76, 3.27, 42.49], [-5.49, 4.25, 41.73], [-10.87, 1.77, 41.27], [-7.42, 2.53, 41.07], [-9.07, 4.19, 40.83], [-8.23, 3.22, 40.11], [-9.95, 1.01, 40.05], [-9.03, 2.24, 39.35], [-7.48, 3.97, 39.08], [-10.84, 0.29, 38.82], [-5.7, 2.02, 38.59], [-11.63, 1.04, 37.83], [-6.61, 3.23, 37.85], [-5.7, 4.44, 37.09], [-10.84, 1.78, 36.84], [-7.48, 2.49, 36.61], [-9.06, 4.2, 36.36], [-8.27, 3.23, 35.61], [-9.96, 1.04, 35.61], [-9.06, 2.25, 34.86], [-7.48, 3.97, 34.62], [-10.84, 0.3, 34.37], [-5.71, 2.03, 34.14], [-11.63, 1.03, 33.38], [-6.61, 3.24, 33.38], [-5.7, 4.45, 32.64], [-10.85, 1.78, 32.39], [-7.47, 2.5, 32.13], [-9.05, 4.21, 31.91], [-8.27, 3.23, 31.15], [-9.96, 1.04, 31.16], [-9.07, 2.26, 30.41], [-7.51, 3.98, 30.13], [-10.81, 0.3, 29.9], [-5.79, 2.0, 29.68], [-11.59, 1.06, 28.92], [-6.65, 3.22, 28.89], [-5.7, 4.42, 28.19], [-10.81, 1.8, 27.92], [-7.5, 2.49, 27.63], [-9.05, 4.21, 27.31], [-8.24, 3.23, 26.58], [-9.97, 1.08, 26.64], [-9.07, 2.26, 25.85], [-7.41, 3.9, 25.62], [-10.96, 0.37, 25.45], [-5.34, 2.26, 25.11], [-12.01, 0.96, 24.75], [-6.56, 3.23, 24.28], [-5.64, 0.23, 23.87], [-7.33, 2.45, 23.11]], "largest_force_eV_per_A": 0.024}, "notes_on_the_results": {"warnings": ["BAsO₄'s bare levels, and so the dipole, are those of its partly filled plane, and may be far from a real surface's. So may the line-up, where the crystals hardly bond.", "The film is thin, and has vacuum above it, so one under an electrode could keep more polarisation. Where the cell is wide enough, it may have lost its field by splitting into columns that are polarised in opposite directions, in a pattern that depends on the cell and can differ between the joined cell and the film alone. The comparison with measurements had nearly rigid films, and doesn't test a freed one."]}, "run_times": ["structure search with the learned potential PET-MAD and D3 (248 atoms): 731 s on 16 vCPUs (AMD EPYC).", "r²SCAN+rVV10 potentials and edges of a bulk crystal in our DFT code, 2 runs (4 to 6 atoms): 3 to 5 s each on 16 vCPUs (AMD EPYC).", "HSE06 band edges of a bulk crystal in our DFT code, 2 runs (4 to 6 atoms): 4 to 12 s each on 16 vCPUs (AMD EPYC, Intel Xeon).", "r²SCAN+rVV10 relaxation of a slab in our DFT code, 3 runs (108 to 248 atoms): 104 to 884 s each on 16 vCPUs (Intel Xeon).", "r²SCAN+rVV10 single point of a slab in our DFT code, 3 runs (108 to 248 atoms): 49 to 225 s each on 16 vCPUs (AMD EPYC, Intel Xeon).", "r²SCAN+rVV10 single point of a slab in our DFT code, 2 runs (248 atoms): 183 to 186 s each on 16 vCPUs (Intel Xeon).", "r²SCAN+rVV10 single point of a slab in our DFT code, 3 runs (108 to 140 atoms): 83 to 137 s each on 8 vCPUs (Intel Xeon).", "potentials and band edges of a bulk crystal in our DFT code, in r²SCAN+rVV10, 2 runs (4 to 6 atoms): 3 to 13 s each on 16 vCPUs (AMD EPYC, Intel Xeon).", "r²SCAN+rVV10 relaxation of a slab in our DFT code, by its own optimiser, 2 runs (108 to 248 atoms): 54 to 165 s each on 32 vCPUs (Intel Xeon).", "HSE06 band edges of BeO, at listed points and over the zone, in our DFT code (4 atoms): 6 s on 16 vCPUs (AMD EPYC).", "HSE06 band edges of BAsO₄, at listed points and over the zone, in our DFT code (6 atoms): 14 s on 16 vCPUs (AMD EPYC)."]}